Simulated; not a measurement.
{"material": "amorphous As₂₅Si₁₆Ga₁₂Te₃₃.₈Se₁₃.₂", "family": "chalcogenide glasses", "design": {"Ge": 0, "As": 25, "Sb": 0, "Si": 16, "Ga": 12, "chalcogens": {"Te": 72, "Se": 28}}, "nominal_atomic_percent": {"As": 25, "Si": 16, "Ga": 12, "Te": 33.84, "Se": 13.16}, "method": "One small cell of this glass, which a learned potential quenched from the melt. r²SCAN-D3 in the DFT code relaxed the atoms without spin, in a cell whose volume the potential had set, and HSE06 was run on the result. A gap lies between a cell's highest filled and lowest empty levels at Γ. The gap without tail states leaves about four orbitals per hundred atoms out of each band. The formation energy is from the elements' crystals, with no correction. The quench is many orders of magnitude faster than any real melt's, and the glass has no hydrogen or pores, so a deposited film may be denser or lighter. This composition may crystallise or unmix when it is really melted. In tests r²SCAN-D3 lowered the potential's resting cells by 20 to 75 meV/atom, so the potential's structures are approximate.", "check_against_measurements": "None of these values has been checked against measurements.", "atoms_in_the_cell": {"As": 20, "Ga": 10, "Se": 11, "Si": 13, "Te": 28}, "shows_crystalline_order": false, "formation_energy_ev_per_atom": -0.113, "r2scan_gap_ev": 0.777, "r2scan_gap_without_tail_states_ev": 1.364, "hse06_gap_ev": 1.19, "hse06_gap_without_tail_states_ev": 1.784, "relaxation": {"converged": true, "steps": 14, "energy_change_ev": -1.878, "largest_force_left_ev_per_angstrom": 0.031}, "structure_from_the_learned_potential": {"cubic_cell_side_angstrom": 13.681, "positions_angstrom": {"As": [[11.472, 8.201, 2.936], [12.256, 9.416, 11.39], [5.637, 6.114, 7.335], [9.98, 5.627, 5.675], [3.322, 5.257, 0.411], [12.991, 5.917, 13.03], [12.002, 4.811, 1.377], [8.756, 1.925, 6.438], [8.564, 3.755, 2.711], [1.365, 8.331, 1.682], [1.542, 2.911, 7.729], [12.354, 8.105, 6.569], [13.487, 8.486, 4.424], [4.326, 1.902, 9.901], [11.542, 0.634, 8.048], [7.464, 7.805, 7.573], [7.03, 4.641, 8.767], [0.02, 7.56, 10.187], [11.472, 10.295, 1.615], [10.279, 2.73, 8.208]], "Ga": [[2.255, 3.173, 13.273], [3.807, 11.288, 3.415], [12.787, 2.64, 0.498], [11.583, 3.887, 6.43], [9.784, 1.597, 2.741], [3.614, 10.024, 6.758], [8.504, 6.834, 11.143], [0.208, 10.906, 4.345], [9.563, 1.048, 12.616], [11.587, 10.91, 9.501]], "Se": [[3.544, 6.362, 3.839], [0.812, 11.974, 2.266], [6.61, 1.083, 9.586], [11.969, 11.967, 5.311], [2.4, 8.007, 7.274], [6.718, 7.005, 2.371], [9.806, 10.379, 7.988], [6.962, 8.205, 9.899], [1.178, 1.845, 1.615], [7.262, 0.82, 13.408], [2.317, 11.634, 5.39]], "Si": [[4.876, 8.111, 3.141], [6.886, 2.472, 7.787], [8.921, 5.87, 7.81], [1.518, 6.764, 13.532], [8.448, 3.946, 5.114], [10.633, 9.474, 13.223], [0.416, 8.755, 8.11], [0.34, 2.765, 3.576], [6.29, 4.741, 5.509], [11.057, 10.063, 6.146], [0.094, 10.241, 0.998], [5.554, 5.314, 3.399], [6.933, 13.028, 1.445]], "Te": [[5.023, 2.596, 6.096], [7.388, 4.512, 12.006], [9.488, 9.141, 4.383], [10.072, 3.53, 12.03], [0.051, 3.609, 11.832], [10.58, 13.275, 10.329], [4.562, 13.495, 2.243], [1.698, 1.679, 5.376], [11.304, 0.453, 0.812], [4.502, 5.583, 11.806], [8.361, 13.234, 3.504], [4.603, 11.21, 8.885], [3.323, 13.582, 8.423], [0.311, 11.24, 8.495], [3.734, 9.452, 1.265], [9.444, 7.332, 13.566], [11.822, 1.91, 4.563], [5.624, 9.828, 4.878], [7.027, 10.608, 0.646], [10.593, 6.395, 9.58], [0.216, 5.221, 3.115], [0.069, 5.026, 7.319], [3.685, 1.201, 12.342], [2.332, 7.953, 11.388], [8.908, 11.11, 12.342], [0.091, 1.263, 9.245], [6.054, 3.192, 2.135], [0.351, 11.062, 12.327]]}}, "structure_relaxed_by_dft": {"cubic_cell_side_angstrom": 13.681, "positions_angstrom": {"As": [[11.3, 8.136, 3.165], [12.124, 9.503, 11.321], [5.657, 5.811, 7.575], [9.924, 5.594, 5.728], [3.505, 5.398, 13.586], [13.056, 6.036, 12.952], [12.047, 5.001, 1.33], [8.963, 1.729, 6.596], [8.677, 3.796, 2.855], [1.379, 8.157, 1.601], [1.65, 3.013, 7.573], [12.267, 8.233, 6.636], [13.412, 8.453, 4.51], [4.372, 1.661, 9.796], [11.64, 0.674, 8.233], [7.274, 7.757, 7.686], [7.364, 4.425, 8.672], [13.624, 7.663, 10.164], [11.435, 10.068, 1.61], [10.388, 2.765, 8.312]], "Ga": [[2.578, 3.518, 12.343], [3.609, 11.3, 3.335], [12.887, 2.852, 0.47], [11.578, 3.937, 6.518], [9.827, 1.618, 2.848], [3.568, 10.121, 6.711], [8.416, 6.919, 11.145], [0.054, 10.87, 4.425], [9.315, 1.337, 13.064], [11.503, 11.147, 9.514]], "Se": [[3.554, 6.195, 3.672], [0.812, 11.828, 2.29], [6.709, 0.875, 9.726], [11.914, 12.026, 5.415], [2.407, 8.146, 7.354], [6.857, 6.965, 2.68], [9.657, 10.653, 8.083], [6.861, 8.294, 9.988], [1.103, 1.933, 1.668], [7.114, 0.65, 13.498], [2.247, 11.647, 5.339]], "Si": [[4.884, 7.981, 3.161], [7.061, 2.149, 7.879], [9.001, 6.078, 7.854], [1.61, 6.849, 13.289], [8.479, 3.778, 5.286], [10.548, 9.304, 13.211], [0.371, 8.909, 8.109], [0.292, 2.808, 3.582], [6.286, 4.478, 5.671], [10.928, 10.166, 6.266], [0.043, 10.104, 1.02], [5.641, 5.208, 3.538], [6.982, 12.926, 1.661]], "Te": [[5.117, 2.317, 6.313], [7.165, 4.402, 11.394], [9.341, 9.165, 4.587], [9.867, 3.515, 11.916], [13.661, 3.81, 11.655], [11.035, 13.473, 10.645], [4.579, 13.456, 2.313], [1.857, 1.774, 5.233], [11.345, 0.672, 0.803], [4.089, 5.219, 10.953], [8.642, 13.097, 3.521], [5.242, 11.418, 8.22], [3.278, 13.354, 8.419], [0.313, 11.34, 8.635], [3.704, 9.371, 1.303], [9.301, 7.186, 13.564], [11.82, 1.895, 4.642], [5.486, 9.774, 4.826], [7.17, 10.503, 0.861], [10.567, 6.488, 9.709], [13.665, 5.267, 3.367], [0.147, 5.069, 7.124], [3.485, 1.119, 12.201], [2.172, 8.258, 11.226], [8.911, 11.102, 12.472], [0.327, 1.372, 9.17], [6.211, 3.243, 2.071], [0.11, 11.14, 12.415]]}}, "run_times": ["a learned potential's quench at 0.5 K/ps in LAMMPS, 4 melts to a run, 4 runs (399 to 401 atoms): 6,532 to 7,281 s each on 4 vCPUs (AMD EPYC).", "a learned potential's quench of 6 small cells in LAMMPS (81 atoms): 276 s on 4 vCPUs (AMD EPYC).", "r²SCAN-D3 relaxation, 6 runs (80 to 82 atoms): 106 to 595 s each on 16 vCPUs (AMD EPYC, Intel Xeon).", "r²SCAN-D3 single point, 6 runs (80 to 82 atoms): 12 to 55 s each on 16 vCPUs (AMD EPYC, Intel Xeon).", "HSE06 single point, 6 runs (80 to 82 atoms): 37 to 63 s each on 16 vCPUs (AMD EPYC, Intel Xeon)."]}